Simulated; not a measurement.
{"material": "Pm-3m ThTe(110) on F-43m GaSb(110)", "family": "metals on semiconductors and insulators", "design": {"substrate": "GaSb", "film": "ThTe", "fit": 1}, "method": "One abrupt interface between two stoichiometric slabs in vacuum, at 0 K, with the film strained to the substrate. Indices are on the axes of each space group's standard setting. Each crystal was relaxed beforehand in r²SCAN+rVV10 in VASP. The learned potential PET-MAD ranked its faces and endings, and with D3 chose the arrangement, and but for magnetic metals and some other magnets set the film's thinning and inner displacements and each slab's far face, which DFT holds as they are. r²SCAN+rVV10 in our DFT code (PAW, 480 eV, dipole correction) relaxed up to 6 Å on each side of the interface, and the same atoms of each slab alone, for up to three pairs of endings. The values are those of the pair with the highest work of separation less the cost of its two cuts, which is the potential's less what the bare slabs gain in DFT. Band edges are those of the unstrained bulk crystals in HSE06, plus any spin–orbit shift from r²SCAN in VASP, lined up by the atoms' potentials in each slab's middle, and followed to the interface along any field there.", "check_against_measurements": {"summary": "The barriers were compared with published measurements on 249 pairs, whatever face was measured and with a pair's two barriers related by its measured gap, and were 0.45 eV off for electrons and 0.53 for holes (root mean square), with the largest misses on wide gaps. Their differences between two substrates under one metal beat predicting none, though for electrons only narrowly without the gaps of over 5 eV, but those between two metals on one substrate didn't: they were 0.44 eV off against 0.38, though 70% of those measured at 0.2 eV or more had the right sign. The works were compared with those of 62 pairs, mostly from liquid drops on ceramics or glass and then raised by 28% (the median by which the solid metals' calculated surface energies exceed their liquids' measured surface tensions), and were 0.76 J/m² too high on average, most of all on nitrides, SiC and diamond, and their differences were worse than predicting none (1.04 against 0.54 J/m²). The dipole is unchecked. Where two metals' barriers were calculated to differ by 0.65 eV or more, the measured difference was typically a third of that, so a ranking of metals is the calculation's, and may not hold in real contacts. The 25 electron barriers that were calculated at 0.6 eV or less, with 1.5 eV or more for holes, were 0.5 eV too low on average. About a fifth of the library was added after this comparison: most of its magnets, ordered alloys and semimetals, every crystal of over 24 atoms, and those with Pr, Nd or a noble gas. Eleven electron barriers with those metals, seven of them Cr's, were then 0.77 eV off, or 0.43 without Cr on BN, which was 2.2 eV too low. Three more were stopped unfinished.", "properties": {"electron barrier": {"bar": "missed, with an error in a change of substrate of 0.63 eV, against a bar of 0.40 and 1.31 for predicting no change", "least_change_taken_as_resolved": "0.65 eV"}, "hole barrier": {"bar": "missed, with an error in a change of substrate of 0.80 eV, against a bar of 0.40 and 1.71 for predicting no change", "least_change_taken_as_resolved": "0.8 eV"}}, "failed": {"a barrier's change between two metals on one substrate": "an error of 0.44 eV, against a bar of 0.40 and 0.38 for predicting no change", "work of separation": "an error in a change of 1.04 J/m², against a bar of 0.45 and 0.54 for predicting no change"}}, "known_limit": "Against measurements of liquid metals on crystals with a gap, this method's works of separation did worse than predicting no change. They are those of ideal, clean faces, and can be many times the measured ones, above all on diamond, SiC and nitrides. Our DFT code often warns that a k-mesh, which is shifted off Γ, lacks the crystal's symmetry. For 107 bulk crystals with that warning, the HSE06 gaps were within 0.1 eV of VASP's. Its effect on the slabs is untested.", "warnings": ["Nothing tests how far the two crystals would react in time, or whether this interface could be grown. Other faces, endings or oxygen contents can give very different values."], "caution": "Some of these results are doubtful; see the notes after them.", "substrate": {"formula": "GaSb", "space_group": "F-43m", "lattice_lengths_A": [6.11, 6.11, 6.11], "face": "(110)", "cells_in_the_ending": 1, "outer_planes_before_relaxing": "GaSb, GaSb at 2.2 Å", "on_the_relaxed_bare_face": "each element's outermost atom lies at a depth of 0.0 Å for Sb and 0.8 Å for Ga", "hse06_gap_eV": 0.61, "r2scan_rvv10_gap_without_spin_orbit_coupling_eV": 0.49, "spin_orbit_coupling_included": true, "bare_ionisation_energy_eV": 4.57, "bare_electron_affinity_eV": 3.96}, "film": {"formula": "ThTe", "space_group": "Pm-3m", "lattice_lengths_A": [3.852, 3.852, 3.852], "face": "(110)", "cells_in_the_ending": 1, "outer_planes_before_relaxing": "ThTe, ThTe at 2.7 Å", "on_the_relaxed_bare_face": "each element's outermost atom lies at a depth of 0.0 Å for Te and 0.3 Å for Th", "note": "The lattice lengths are the unstrained crystal's, and the bare levels the strained film's.", "bare_work_function_eV": 2.6}, "fit": "4 cells of ThTe(110) on 3 of GaSb(110), with [001] along [1-1-2], in 79.2 Å² and 106 atoms; the film is strained by −2.9% and −2.9% in the plane and +2.5% along its normal", "values": {"electron_barrier_eV": 0.8, "hole_barrier_eV": -0.18, "work_of_separation_J_per_m2": 1.24, "shortest_distance_across_A": 2.9, "interface_dipole_eV": -2.15}, "standard_errors": {"electron_barrier_eV": 0.2, "hole_barrier_eV": 0.2, "interface_dipole_eV": 0.2}, "definitions": {"electron_barrier_eV": "The substrate's conduction edge less the Fermi level.", "hole_barrier_eV": "The Fermi level less the substrate's valence edge.", "work_of_separation_J_per_m2": "The energy to part the interface into two relaxed slabs, with the film still strained.", "shortest_distance_across_A": "The shortest distance between an atom of the substrate and one of the film.", "interface_dipole_eV": "How far joining raises the film's levels against the substrate's, from where a common vacuum level puts them.", "standard_errors": "Rough allowances for tied endings, a field in a slab, charge in r²SCAN's bands or a semimetal's gap on the k-mesh. They aren't statistical, and leave out the method's own error."}, "search": ["the learned potential PET-MAD, with D3's dispersion, relaxed 32 placings, and has a work of separation of 1.07 J/m² for this one", "GaSb ends, before relaxing and in one cell of its face, in GaSb, GaSb at 2.2 Å", "ThTe ends, before relaxing and in one cell of its face, in ThTe, ThTe at 2.7 Å"], "other_endings": [], "bonding": "shortest distance across 2.90 Å (Th–Ga, the film's atom first); contacts within 1.17 times their covalent radii and 0.7 Å of both atoms' shortest: Th–Ga 6.3 per nm² at 2.90–3.58 Å, Th–Sb 7.6 per nm² at 3.07–3.55 Å", "structure": {"cell_A": [[4.32, 6.11, 0.0], [-8.64, 6.11, 0.0], [0.0, 0.0, 50.4]], "symbols": "Ga Sb Ga Sb Ga Sb Ga Sb Ga Sb Ga Sb Ga Sb Ga Sb Ga Sb Ga Sb Ga Sb Ga Sb Ga Sb Ga Sb Ga Sb Ga Sb Ga Sb Ga Sb Ga Sb Ga Sb Ga Sb Ga Sb Ga Sb Ga Sb Ga Sb Ga Sb Ga Sb Ga Sb Ga Sb Ga Sb Ga Sb Ga Sb Ga Sb Th Te Th Te Th Te Th Te Th Te Th Te Th Te Th Te Th Te Th Te Th Te Th Te Th Te Th Te Th Te Th Te Th Te Th Te Th Te Th Te", "substrate_atoms": 66, "positions_from_the_learned_potential_A": [[-0.01, 6.57, 7.92], [-2.17, 7.85, 7.14], [-2.16, 9.14, 9.48], [-4.32, 4.57, 9.61], [-4.32, 6.12, 11.75], [-2.16, 7.66, 11.71], [-2.16, 9.16, 13.89], [-4.32, 10.69, 13.89], [-4.32, 6.11, 16.05], [-2.16, 7.64, 16.05], [-2.16, 9.16, 18.21], [-4.32, 10.69, 18.21], [-4.32, 6.11, 20.37], [-2.16, 7.64, 20.37], [-2.16, 9.16, 22.53], [-4.32, 10.69, 22.53], [-4.3, 6.13, 24.69], [-2.15, 7.68, 24.71], [-2.07, 9.25, 26.86], [-4.4, 10.57, 26.85], [-4.25, 6.15, 29.28], [-1.76, 7.66, 29.02], [-4.33, 6.57, 7.92], [-6.49, 7.85, 7.14], [-6.48, 9.14, 9.48], [-4.32, 10.68, 9.61], [0.0, 0.01, 11.75], [-6.48, 7.66, 11.71], [-6.48, 9.16, 13.89], [0.0, 4.58, 13.89], [0.0, 0.0, 16.05], [-6.48, 7.64, 16.05], [2.16, 3.05, 18.21], [0.0, 4.58, 18.21], [0.0, 0.0, 20.37], [-6.48, 7.64, 20.37], [-6.48, 9.16, 22.53], [0.0, 4.58, 22.53], [4.29, 6.07, 24.72], [-6.5, 7.58, 24.65], [2.03, 2.94, 26.82], [0.03, 4.62, 26.81], [3.93, 5.85, 29.07], [-6.64, 7.66, 29.08], [-0.01, 0.46, 7.92], [-2.17, 1.74, 7.14], [-2.16, 3.03, 9.48], [0.0, 4.57, 9.61], [0.0, 6.12, 11.75], [-2.16, 1.55, 11.71], [-2.16, 3.05, 13.89], [-4.32, 4.58, 13.89], [0.0, 6.11, 16.05], [2.16, 7.64, 16.05], [-2.16, 3.05, 18.21], [-4.32, 4.58, 18.21], [0.0, 6.11, 20.37], [2.16, 7.64, 20.37], [-2.16, 3.05, 22.53], [-4.32, 4.58, 22.53], [0.01, 6.14, 24.67], [-2.15, 1.55, 24.7], [-2.14, 3.15, 26.82], [-4.27, 4.72, 26.93], [0.35, 5.76, 29.22], [-2.27, 1.83, 29.09], [2.07, 3.84, 42.88], [-3.33, 9.95, 43.26], [-4.41, 8.42, 40.35], [3.15, 5.36, 40.28], [2.07, 3.83, 37.54], [-3.33, 9.94, 37.54], [-4.42, 8.46, 34.78], [3.17, 5.38, 34.7], [2.13, 3.96, 31.38], [-3.27, 9.97, 32.03], [-2.25, 6.89, 42.88], [0.99, 6.89, 43.26], [-0.09, 5.36, 40.35], [-1.17, 8.42, 40.28], [-2.25, 6.88, 37.54], [0.99, 6.88, 37.54], [-0.07, 5.33, 34.81], [-1.19, 8.39, 34.74], [-2.34, 6.8, 31.91], [0.98, 6.85, 32.23], [-0.09, 0.78, 42.88], [-5.49, 6.89, 43.26], [-6.57, 5.36, 40.35], [0.99, 2.31, 40.28], [-0.09, 0.77, 37.54], [-5.49, 6.88, 37.54], [-6.56, 5.33, 34.78], [0.96, 2.28, 34.79], [-0.07, 0.95, 31.7], [-5.5, 6.9, 32.26], [-4.41, 3.84, 42.88], [-1.17, 3.84, 43.26], [-2.25, 2.31, 40.35], [-3.33, 5.36, 40.28], [-4.41, 3.83, 37.54], [-1.17, 3.83, 37.54], [-2.27, 2.33, 34.78], [-3.31, 5.38, 34.83], [-4.38, 3.58, 31.23], [-1.15, 3.87, 32.11]], "relaxed_positions_A": [[-0.01, 6.57, 7.92], [-2.17, 7.85, 7.14], [-2.16, 9.14, 9.48], [-4.32, 4.57, 9.61], [-4.32, 6.12, 11.75], [-2.16, 7.66, 11.71], [-2.16, 9.16, 13.89], [-4.32, 10.69, 13.89], [-4.32, 6.11, 16.05], [-2.16, 7.64, 16.05], [-2.16, 9.16, 18.21], [-4.32, 10.69, 18.21], [-4.32, 6.11, 20.37], [-2.16, 7.64, 20.37], [-2.16, 9.16, 22.53], [-4.32, 10.69, 22.53], [-4.29, 6.14, 24.67], [-2.14, 7.68, 24.71], [-2.05, 9.25, 26.86], [-4.39, 10.59, 26.85], [-4.16, 6.12, 29.25], [-1.72, 7.67, 29.02], [-4.33, 6.57, 7.92], [-6.49, 7.85, 7.14], [-6.48, 9.14, 9.48], [-4.32, 10.68, 9.61], [0.0, 0.01, 11.75], [-6.48, 7.66, 11.71], [-6.48, 9.16, 13.89], [0.0, 4.58, 13.89], [0.0, 0.0, 16.05], [-6.48, 7.64, 16.05], [2.16, 3.05, 18.21], [0.0, 4.58, 18.21], [0.0, 0.0, 20.37], [-6.48, 7.64, 20.37], [-6.48, 9.16, 22.53], [0.0, 4.58, 22.53], [4.3, 6.07, 24.71], [-6.49, 7.58, 24.64], [2.06, 2.92, 26.81], [0.03, 4.6, 26.8], [3.97, 5.83, 29.09], [-6.57, 7.69, 29.1], [-0.01, 0.46, 7.92], [-2.17, 1.74, 7.14], [-2.16, 3.03, 9.48], [0.0, 4.57, 9.61], [0.0, 6.12, 11.75], [-2.16, 1.55, 11.71], [-2.16, 3.05, 13.89], [-4.32, 4.58, 13.89], [0.0, 6.11, 16.05], [2.16, 7.64, 16.05], [-2.16, 3.05, 18.21], [-4.32, 4.58, 18.21], [0.0, 6.11, 20.37], [2.16, 7.64, 20.37], [-2.16, 3.05, 22.53], [-4.32, 4.58, 22.53], [0.01, 6.13, 24.67], [-2.15, 1.54, 24.7], [-2.15, 3.13, 26.82], [-4.25, 4.74, 26.9], [0.41, 5.73, 29.19], [-2.29, 1.87, 29.13], [2.04, 3.83, 42.91], [-3.36, 9.93, 43.28], [-4.44, 8.4, 40.37], [3.12, 5.35, 40.3], [2.04, 3.82, 37.56], [-3.36, 9.93, 37.56], [-4.45, 8.42, 34.79], [3.14, 5.38, 34.77], [2.07, 3.92, 31.45], [-3.31, 9.93, 32.06], [-2.28, 6.88, 42.91], [0.96, 6.88, 43.28], [-0.12, 5.35, 40.37], [-1.2, 8.4, 40.3], [-2.28, 6.87, 37.56], [0.96, 6.87, 37.56], [-0.11, 5.33, 34.78], [-1.23, 8.37, 34.82], [-2.37, 6.78, 31.88], [0.93, 6.85, 32.22], [-0.12, 0.77, 42.91], [-5.52, 6.88, 43.28], [-6.6, 5.35, 40.37], [0.96, 2.29, 40.3], [-0.12, 0.76, 37.56], [-5.52, 6.87, 37.56], [-6.59, 5.33, 34.8], [0.94, 2.26, 34.85], [-0.1, 0.86, 31.74], [-5.54, 6.85, 32.26], [-4.44, 3.83, 42.91], [-1.2, 3.82, 43.28], [-2.28, 2.29, 40.37], [-3.36, 5.35, 40.3], [-4.44, 3.82, 37.56], [-1.2, 3.82, 37.56], [-2.3, 2.32, 34.75], [-3.34, 5.38, 34.87], [-4.38, 3.62, 31.28], [-1.18, 3.84, 32.12]], "largest_force_eV_per_A": 0.079}, "notes_on_the_results": {"warnings": ["The Fermi level has reached r²SCAN's own valence band, whose carriers hold it back, so the barriers are less sure. The edges are read just behind the relaxed atoms.", "A negative barrier's size isn't reliable, since the edges were corrected after the charge had settled, and the k-mesh misses the band's extremum. It means that there is little or no barrier, and that the other is about the gap."]}, "run_times": ["structure search with the learned potential PET-MAD and D3 (106 atoms): 173 s on 16 vCPUs (AMD EPYC).", "r²SCAN+rVV10 potentials and edges of a bulk crystal in our DFT code (2 atoms): 4 s on 16 vCPUs (AMD EPYC).", "HSE06 band edges of a bulk crystal in our DFT code (2 atoms): 8 s on 16 vCPUs (AMD EPYC).", "r²SCAN+rVV10 relaxation of a slab in our DFT code, 3 runs (40 to 106 atoms): 50 to 262 s each on 16 vCPUs (Intel Xeon).", "r²SCAN+rVV10 single point of a slab in our DFT code, 3 runs (40 to 106 atoms): 31 to 259 s each on 16 vCPUs (Intel Xeon)."]}